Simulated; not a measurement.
{"formula": "MnTi3S6", "space_group": "P-31c", "property": "magnetocrystalline anisotropy and orbital moments", "method": {"name": "r²SCAN with spin–orbit coupling, in the projected form, by second variation, summed by tetrahedra", "program": "dft", "known_error": "On 20 ferromagnetic metals in our tests, given their measured structures and orders, it had the measured easy direction for 16 and the anisotropy constant within a factor of two for 10, but another order can reverse its sign. r²SCAN has no unique form for spins that can tilt. On 60 random magnets with small cells, in the DFT code but with smearing, older PAW data and coarser k-meshes, the spin–orbit part in its multicollinear form, which we trust less, differed from the projected form's by a median of 21%, and had the other sign for 6. In the projected form, second variation came within 10% of self-consistent runs for 56 of the 58 of those that had both."}, "notes": ["The anisotropy is for 0 K, and includes the dipolar energy. We haven't tested the orbital moments against measurements.", "An element's sites are numbered as they come in the structure.", "The remaining notes are on the crystal's structure and ground state.", "Without a U, r²SCAN can turn an insulating sulfide or selenide with moments into a metal, as r²SCAN did GaV₄S₈ in our tests, though most such metals had no gap in HSE06 either.", "r²SCAN can give a metal moments that are too large, or that the real one lacks, and can choose the wrong order."], "structure": {"cell": {"a": 5.952, "c": 11.935}, "sites": [["Mn", "2c", "1/3", "2/3", 0.25], ["Ti", "2b", 0, 0, 0], ["Ti", "4f", "1/3", "2/3", 0.5048], ["S", "12i", 0.0026, 0.3335, 0.1203]], "relaxed_in": "r²SCAN", "starting_structure": "a guess, made by putting other elements into another crystal's structure, and relaxing or resizing it with learned potentials"}, "values": {"anisotropy_constant_MJ_per_m3": -0.18, "anisotropy_energy_meV_per_magnetic_atom": -0.21, "easy_plane_at_right_angles_to": "c", "direction_is_clear_of_the_k_point_error": true, "field_that_turns_it_out_of_the_plane_T": 2.3, "spin_magnetisation_T": 0.2, "orbital_moments_μB": {"spins along c": {"Mn": 0.005, "Ti1": -0.006, "Ti2": -0.004}, "spins along [1 −1 0]": {"Mn": 0.009, "Ti1": -0.006, "Ti2": -0.01}}}, "ground_state": {"method": "r²SCAN", "program": "dft", "energy_above_hull_meV_per_atom": 0, "magnetic_order": "ferrimagnetic"}, "notes_on_the_results": {"notes": ["Spin–orbit coupling is added to the collinear state by second variation. In r²SCAN the spin moments within atomic spheres are Mn 4.07, Ti1 −0.32, Ti2 −0.36, S 0.03 μB. The magnetic atoms are taken to be those of Mn.", "The spins lie in the plane at right angles to c. Along c they cost 0.208 meV per magnetic atom more, so K = −0.182 MJ/m³, to within about 0.001 from the k-points and how they are summed.", "In meV per magnetic atom, the energy along [1 −1 0] less that along c is made of −0.173 from spin–orbit coupling in second variation with smearing, −0.003 from removing the smearing and −0.033 from the dipolar fields between the atoms (without a sample's shape). Half the change in each element's spin–orbit energy is Mn −0.112, Ti −0.032, S −0.028. That splits what two elements cause together equally between them, and would add up to the first part if second order were exact.", "Orbital moments are means over a site's atoms, projected on orthogonalised (Löwdin) atomic orbitals, in second variation, and positive where parallel to the atom's spin.", "As a magnet it has no easy axis, and so no magnetic hardness.", "The dipolar part is summed over the spin density of the run without spin–orbit coupling. It leaves out each atom's field on itself, taking an atom to be all the points that lie nearest to it. With touching spheres as the atoms, it would be −0.036 meV per magnetic atom, in place of −0.033.", "In its projected form, r²SCAN sees the spin density only along the direction that is being tested, so a tilt of the spins away from that direction has no exchange field.", "The finest k-mesh has 1,568 points. The directions' energies are summed on it by tetrahedra, which have no smearing but converge more slowly with the k-mesh. The density, the spin and orbital moments and the elements' shares have a Gaussian smearing of 0.1 eV. The PAW data and the cutoff, of 528 eV, are the defaults of the DFT code."]}, "run_times": {"this_property": ["r²SCAN single point (20 atoms, 196 k-points, spin-polarised): 27 s on 8 vCPUs (Intel Xeon).", "NumPy and SciPy, dipolar sum over the spin density: 12 s on 8 vCPUs (Intel Xeon).", "r²SCAN single point with force-theorem magnetic anisotropy, continued from the converged state (20 atoms, 196 k-points, 1,568-point k-mesh for the non-self-consistent bands, spin-polarised): 4.0 min on 8 vCPUs (Intel Xeon).", "Together these used 38 vCPU-minutes."]}}